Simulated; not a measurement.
{"material": "P4/nmm SnO(001) on P2₁/m ZrS₃(001)", "family": "junctions of semiconductors and insulators", "design": {"substrate": "ZrS3", "film": "SnO", "fit": 1}, "method": "One abrupt interface between two stoichiometric slabs in vacuum, at 0 K, with the film strained to the substrate. Indices are on the axes of each space group's standard setting. Each crystal was relaxed beforehand in r²SCAN+rVV10 in VASP. The learned potential PET-MAD ranked its faces and endings, and with D3 chose the arrangement, and but for magnetic metals and some other magnets set the film's thinning and inner displacements and each slab's far face, which DFT holds as they are. r²SCAN+rVV10 in our DFT code (PAW, 480 eV, dipole correction) relaxed up to 6 Å on each side of the interface, and the same atoms of each slab alone, for up to three pairs of endings. The values are those of the pair with the highest work of separation less the cost of its two cuts, which is the potential's less what the bare slabs gain in DFT. Band edges are those of the unstrained bulk crystals in HSE06, plus any spin–orbit shift from r²SCAN in VASP, lined up by the atoms' potentials in each slab's middle, and followed to the interface along any field there.", "check_against_measurements": {"summary": "The valence offsets were compared with published measurements on 103 pairs, whatever face was measured, and the conduction offsets on 40, many of them derived from measured gaps. They were 0.91 and 0.93 eV off (root mean square). Half of the valence offsets were within 0.38 eV, but 19 missed by over 1 eV, and the worst by 3.9 eV. Sorted afterwards, those with a face that is said to be made neutral by a partly filled plane, or with a warning of a field, did no better than predicting no change, and those with a gap of over 6 eV were about 1.2 eV off. The work and the dipole are unchecked. About a fifth of the library was added after this comparison: most of its magnets, ordered alloys and semimetals, every crystal of over 24 atoms, and those with Pr, Nd or a noble gas.", "properties": {"valence offset": {"bar": "missed, with a mean error in a change of 0.92 eV, against a bar of 0.35 and 1.76 for predicting no change", "least_change_taken_as_resolved": "0.95 eV"}, "conduction offset": {"bar": "missed, with a mean error in a change of 0.70 eV, against a bar of 0.35 and 1.42 for predicting no change", "least_change_taken_as_resolved": "0.95 eV"}}}, "warnings": ["Nothing tests how far the two crystals would react in time, or whether this interface could be grown. Other faces, endings or oxygen contents can give very different values."], "caution": "Some of these results are doubtful; see the notes after them.", "substrate": {"formula": "ZrS3", "space_group": "P2_1/m", "lattice_lengths_A": [5.143, 3.637, 9.022], "face": "(001)", "cells_in_the_ending": 1, "outer_planes_before_relaxing": "S₂, Zr at 1.6 Å, S at 2.5 Å", "on_the_relaxed_bare_face": "each element's outermost atom lies at a depth of 0.0 Å for S and 1.6 Å for Zr", "hse06_gap_eV": 1.97, "r2scan_rvv10_gap_without_spin_orbit_coupling_eV": 1.43, "spin_orbit_coupling_included": true, "bare_ionisation_energy_eV": 6.61, "bare_electron_affinity_eV": 4.64}, "film": {"formula": "SnO", "space_group": "P4/nmm", "lattice_lengths_A": [3.797, 3.797, 4.771], "face": "(001)", "cells_in_the_ending": 1, "outer_planes_before_relaxing": "Sn, O₂ at 1.2 Å, Sn at 2.3 Å", "on_the_relaxed_bare_face": "each element's outermost atom lies at a depth of 0.0 Å for Sn and 1.2 Å for O", "note": "The lattice lengths are the unstrained crystal's, and the bare levels the strained film's.", "hse06_gap_eV": 0.24, "r2scan_rvv10_gap_without_spin_orbit_coupling_eV": -0.01, "spin_orbit_coupling_included": true, "bare_ionisation_energy_eV": 4.37, "bare_electron_affinity_eV": 4.13}, "fit": "4 cells of SnO(001) on 3 of ZrS₃(001), with [110] along [100], in 56.1 Å² and 152 atoms; the film is strained by +1.6% and −4.2% in the plane and +1.1% along its normal", "values": {"valence_offset_eV": 1.64, "conduction_offset_eV": -0.09, "work_of_separation_J_per_m2": 0.26, "shortest_distance_across_A": 3.77, "interface_dipole_eV": -0.6, "alignment": "between types I and II, as the two conduction edges are nearly level"}, "standard_errors": {"valence_offset_eV": 0.2, "conduction_offset_eV": 0.2, "interface_dipole_eV": 0.2}, "definitions": {"valence_offset_eV": "The film's valence edge less the substrate's.", "conduction_offset_eV": "The film's conduction edge less the substrate's.", "work_of_separation_J_per_m2": "The energy to part the interface into two relaxed slabs, with the film still strained.", "shortest_distance_across_A": "The shortest distance between an atom of the substrate and one of the film.", "interface_dipole_eV": "How far joining raises the film's levels against the substrate's, from where a common vacuum level puts them.", "standard_errors": "Rough allowances for tied endings, a field in a slab, charge in r²SCAN's bands or a semimetal's gap on the k-mesh. They aren't statistical, and leave out the method's own error."}, "search": ["the learned potential PET-MAD, with D3's dispersion, relaxed 32 placings, and has a work of separation of 0.26 J/m² for this one", "ZrS₃ ends, before relaxing and in one cell of its face, in S₂, Zr at 1.6 Å, S at 2.5 Å", "SnO ends, before relaxing and in one cell of its face, in Sn, O₂ at 1.2 Å, Sn at 2.3 Å"], "other_endings": [], "bonding": "shortest distance across 3.77 Å (Sn–S, the film's atom first); contacts within 1.17 times their covalent radii and 0.7 Å of both atoms' shortest: none", "structure": {"cell_A": [[0.0, 5.143, 0.0], [-10.91, 0.0, 0.0], [0.0, 0.0, 64.0]], "symbols": "S S Zr S S Zr S S S S Zr S S Zr S S S S Zr S S Zr S S S S Zr S S Zr S S S S Zr S S Zr S S S S Zr S S Zr S S S S Zr S S Zr S S S S Zr S S Zr S S S S Zr S S Zr S S Sn O O Sn Sn O O Sn Sn O O Sn Sn O O Sn Sn O O Sn Sn O O Sn Sn O O Sn Sn O O Sn Sn O O Sn Sn O O Sn Sn O O Sn Sn O O Sn Sn O O Sn Sn O O Sn Sn O O Sn Sn O O Sn Sn O O Sn Sn O O Sn Sn O O Sn Sn O O Sn", "substrate_atoms": 72, "positions_from_the_learned_potential_A": [[-6.36, 5.06, 7.41], [-6.37, 1.98, 7.42], [-4.55, 0.95, 8.99], [-4.55, 3.52, 9.9], [-6.37, 0.94, 10.85], [-6.36, 3.52, 11.76], [-4.55, 2.47, 13.32], [-4.55, 4.54, 13.34], [-6.36, 1.09, 16.36], [-6.36, 3.15, 16.38], [-4.55, 2.11, 17.94], [-4.55, 4.68, 18.84], [-6.36, 2.11, 19.81], [-6.36, 4.68, 20.71], [-4.55, 3.64, 22.27], [-4.55, 0.56, 22.29], [-6.36, 2.25, 25.31], [-6.36, 4.31, 25.33], [-4.55, 3.27, 26.89], [-4.54, 0.7, 27.8], [-6.36, 3.27, 28.76], [-6.36, 0.7, 29.66], [-4.54, 4.81, 31.24], [-4.54, 1.73, 31.24], [-2.73, 5.06, 7.41], [-2.73, 1.98, 7.42], [-0.91, 0.95, 8.99], [-0.91, 3.52, 9.9], [-2.73, 0.94, 10.85], [-2.73, 3.52, 11.76], [-0.91, 2.47, 13.32], [-0.91, 4.54, 13.34], [-2.73, 1.09, 16.36], [-2.73, 3.15, 16.38], [-0.91, 2.11, 17.94], [-0.91, 4.68, 18.84], [-2.73, 2.11, 19.81], [-2.73, 4.68, 20.71], [-0.91, 3.64, 22.27], [-0.91, 0.56, 22.29], [-2.73, 2.25, 25.31], [-2.73, 4.31, 25.33], [-0.91, 3.27, 26.89], [-0.91, 0.7, 27.8], [-2.73, 3.27, 28.76], [-2.73, 0.7, 29.66], [-0.9, 4.81, 31.23], [-0.9, 1.73, 31.23], [-10.0, 5.06, 7.41], [-10.01, 1.98, 7.42], [-8.18, 0.95, 8.99], [-8.18, 3.52, 9.9], [-10.0, 0.94, 10.85], [-10.0, 3.52, 11.76], [-8.18, 2.47, 13.32], [-8.18, 4.54, 13.34], [-10.0, 1.09, 16.36], [-10.0, 3.15, 16.38], [-8.18, 2.11, 17.94], [-8.18, 4.68, 18.84], [-10.0, 2.11, 19.81], [-10.0, 4.68, 20.71], [-8.18, 3.64, 22.27], [-8.18, 0.56, 22.29], [-10.0, 2.25, 25.31], [-10.0, 4.31, 25.33], [-8.18, 3.27, 26.89], [-8.18, 0.7, 27.8], [-10.0, 3.27, 28.75], [-10.0, 0.7, 29.64], [-8.19, 4.81, 31.23], [-8.19, 1.73, 31.23], [-2.06, 3.3, 56.59], [-3.43, 2.01, 55.41], [-3.43, 4.58, 55.41], [-4.79, 3.3, 54.24], [-2.07, 3.29, 51.66], [-3.43, 2.0, 50.49], [-3.43, 4.58, 50.49], [-4.8, 3.29, 49.32], [-2.07, 3.29, 46.83], [-3.43, 2.0, 45.66], [-3.43, 4.58, 45.66], [-4.8, 3.29, 44.5], [-2.07, 3.29, 42.01], [-3.43, 2.0, 40.84], [-3.43, 4.58, 40.84], [-4.8, 3.29, 39.67], [-2.03, 3.3, 37.07], [-3.42, 2.01, 35.97], [-3.42, 4.59, 35.97], [-4.8, 3.3, 34.8], [-7.52, 3.3, 56.59], [-8.89, 2.01, 55.41], [-8.88, 4.58, 55.41], [-10.25, 3.3, 54.24], [-7.52, 3.29, 51.66], [-8.89, 2.0, 50.49], [-8.89, 4.58, 50.49], [-10.25, 3.29, 49.32], [-7.52, 3.29, 46.83], [-8.89, 2.0, 45.66], [-8.89, 4.58, 45.66], [-10.25, 3.29, 44.5], [-7.52, 3.29, 42.01], [-8.89, 2.0, 40.84], [-8.89, 4.58, 40.84], [-10.25, 3.29, 39.67], [-7.54, 3.3, 37.12], [-8.87, 2.02, 35.92], [-8.88, 4.58, 35.92], [-10.22, 3.3, 34.7], [-4.79, 0.73, 56.59], [-6.16, 4.58, 55.41], [-6.16, 2.01, 55.41], [-7.52, 0.73, 54.24], [-4.8, 0.72, 51.66], [-6.16, 4.57, 50.49], [-6.16, 2.0, 50.49], [-7.52, 0.72, 49.32], [-4.8, 0.72, 46.83], [-6.16, 4.57, 45.66], [-6.16, 2.0, 45.66], [-7.52, 0.72, 44.5], [-4.8, 0.72, 42.01], [-6.16, 4.57, 40.84], [-6.16, 2.0, 40.84], [-7.52, 0.72, 39.67], [-4.77, 0.73, 37.15], [-6.15, 4.58, 36.02], [-6.15, 2.01, 36.02], [-7.47, 0.73, 34.78], [-10.25, 0.73, 56.59], [-0.7, 4.58, 55.41], [-0.7, 2.01, 55.41], [-2.07, 0.73, 54.24], [-10.25, 0.72, 51.66], [-0.7, 4.57, 50.49], [-0.71, 2.0, 50.49], [-2.07, 0.72, 49.32], [-10.25, 0.72, 46.83], [-0.7, 4.57, 45.66], [-0.71, 2.0, 45.66], [-2.07, 0.72, 44.5], [-10.25, 0.72, 42.01], [-0.7, 4.57, 40.84], [-0.71, 2.0, 40.84], [-2.07, 0.72, 39.67], [-10.25, 0.73, 37.05], [-0.7, 4.59, 35.88], [-0.69, 2.02, 35.88], [-2.09, 0.73, 34.73]], "relaxed_positions_A": [[-6.36, 5.06, 7.41], [-6.37, 1.98, 7.42], [-4.55, 0.95, 8.99], [-4.55, 3.52, 9.9], [-6.37, 0.94, 10.85], [-6.36, 3.52, 11.76], [-4.55, 2.47, 13.32], [-4.55, 4.54, 13.34], [-6.36, 1.09, 16.36], [-6.36, 3.15, 16.38], [-4.55, 2.11, 17.94], [-4.55, 4.68, 18.84], [-6.36, 2.11, 19.81], [-6.36, 4.68, 20.71], [-4.55, 3.64, 22.27], [-4.55, 0.56, 22.29], [-6.36, 2.25, 25.31], [-6.36, 4.31, 25.33], [-4.55, 3.27, 26.89], [-4.55, 0.7, 27.79], [-6.36, 3.27, 28.76], [-6.36, 0.7, 29.65], [-4.54, 4.81, 31.23], [-4.54, 1.74, 31.24], [-2.73, 5.06, 7.41], [-2.73, 1.98, 7.42], [-0.91, 0.95, 8.99], [-0.91, 3.52, 9.9], [-2.73, 0.94, 10.85], [-2.73, 3.52, 11.76], [-0.91, 2.47, 13.32], [-0.91, 4.54, 13.34], [-2.73, 1.09, 16.36], [-2.73, 3.15, 16.38], [-0.91, 2.11, 17.94], [-0.91, 4.68, 18.84], [-2.73, 2.11, 19.81], [-2.73, 4.68, 20.71], [-0.91, 3.64, 22.27], [-0.91, 0.56, 22.29], [-2.73, 2.25, 25.31], [-2.73, 4.31, 25.33], [-0.91, 3.27, 26.89], [-0.91, 0.7, 27.79], [-2.73, 3.27, 28.76], [-2.73, 0.7, 29.65], [-0.91, 4.81, 31.23], [-0.91, 1.74, 31.23], [-10.0, 5.06, 7.41], [-10.01, 1.98, 7.42], [-8.18, 0.95, 8.99], [-8.18, 3.52, 9.9], [-10.0, 0.94, 10.85], [-10.0, 3.52, 11.76], [-8.18, 2.47, 13.32], [-8.18, 4.54, 13.34], [-10.0, 1.09, 16.36], [-10.0, 3.15, 16.38], [-8.18, 2.11, 17.94], [-8.18, 4.68, 18.84], [-10.0, 2.11, 19.81], [-10.0, 4.68, 20.71], [-8.18, 3.64, 22.27], [-8.18, 0.56, 22.29], [-10.0, 2.25, 25.31], [-10.0, 4.31, 25.33], [-8.18, 3.27, 26.89], [-8.18, 0.7, 27.78], [-10.0, 3.27, 28.76], [-10.0, 0.7, 29.65], [-8.18, 4.81, 31.23], [-8.18, 1.74, 31.23], [-2.05, 3.31, 56.51], [-3.42, 2.02, 55.33], [-3.42, 4.59, 55.33], [-4.78, 3.31, 54.17], [-2.06, 3.3, 51.58], [-3.42, 2.01, 50.41], [-3.42, 4.58, 50.41], [-4.79, 3.3, 49.24], [-2.06, 3.3, 46.76], [-3.42, 2.01, 45.59], [-3.42, 4.58, 45.59], [-4.79, 3.3, 44.42], [-2.06, 3.3, 41.93], [-3.42, 2.01, 40.76], [-3.42, 4.58, 40.76], [-4.79, 3.3, 39.59], [-2.04, 3.3, 37.09], [-3.42, 2.01, 35.97], [-3.42, 4.58, 35.97], [-4.8, 3.3, 34.8], [-7.51, 3.31, 56.51], [-8.88, 2.02, 55.33], [-8.87, 4.59, 55.33], [-10.24, 3.31, 54.17], [-7.51, 3.3, 51.58], [-8.88, 2.01, 50.41], [-8.88, 4.58, 50.41], [-10.24, 3.3, 49.24], [-7.51, 3.3, 46.76], [-8.88, 2.01, 45.59], [-8.88, 4.58, 45.59], [-10.24, 3.3, 44.42], [-7.51, 3.3, 41.93], [-8.88, 2.01, 40.76], [-8.88, 4.58, 40.76], [-10.24, 3.3, 39.59], [-7.53, 3.3, 37.13], [-8.87, 2.01, 35.93], [-8.87, 4.58, 35.93], [-10.22, 3.3, 34.73], [-4.78, 0.73, 56.51], [-6.15, 4.59, 55.33], [-6.15, 2.02, 55.33], [-7.51, 0.74, 54.17], [-4.79, 0.73, 51.58], [-6.15, 4.58, 50.41], [-6.15, 2.01, 50.41], [-7.51, 0.73, 49.24], [-4.79, 0.73, 46.76], [-6.15, 4.58, 45.59], [-6.15, 2.01, 45.59], [-7.51, 0.73, 44.42], [-4.79, 0.73, 41.93], [-6.15, 4.58, 40.76], [-6.15, 2.01, 40.76], [-7.51, 0.73, 39.59], [-4.77, 0.72, 37.15], [-6.15, 4.58, 36.0], [-6.15, 2.01, 36.0], [-7.48, 0.72, 34.79], [-10.24, 0.73, 56.51], [-0.69, 4.59, 55.33], [-0.69, 2.02, 55.33], [-2.06, 0.74, 54.17], [-10.24, 0.73, 51.58], [-0.69, 4.58, 50.41], [-0.7, 2.01, 50.41], [-2.06, 0.73, 49.24], [-10.24, 0.73, 46.76], [-0.69, 4.58, 45.59], [-0.7, 2.01, 45.59], [-2.06, 0.73, 44.42], [-10.24, 0.73, 41.93], [-0.69, 4.58, 40.76], [-0.7, 2.01, 40.76], [-2.06, 0.73, 39.59], [-10.25, 0.73, 37.07], [-0.69, 4.58, 35.9], [-0.69, 2.01, 35.9], [-2.09, 0.73, 34.75]], "largest_force_eV_per_A": 0.032}, "notes_on_the_results": {"warnings": ["r²SCAN all but closes SnO's gap, so its edges are less sure.", "In r²SCAN's narrower gaps the two crystals' bands overlap, so charge that passes between them may make the offsets too small."]}, "run_times": ["structure search with the learned potential PET-MAD and D3 (152 atoms): 439 s on 16 vCPUs (AMD EPYC).", "r²SCAN+rVV10 potentials and edges of a bulk crystal in our DFT code, 2 runs (4 to 8 atoms): 7 to 8 s each on 16 vCPUs (AMD EPYC, Intel Xeon).", "HSE06 band edges of a bulk crystal in our DFT code, 2 runs (4 to 8 atoms): 8 to 9 s each on 16 vCPUs (AMD EPYC).", "r²SCAN+rVV10 relaxation of a slab in our DFT code, 3 runs (72 to 152 atoms): 36 to 782 s each on 16 vCPUs (AMD EPYC, Intel Xeon).", "r²SCAN+rVV10 single point of a slab in our DFT code, 3 runs (72 to 152 atoms): 28 to 178 s each on 16 vCPUs (Intel Xeon)."]}